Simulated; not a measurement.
{"formula": "RaGeTeO6", "space_group": "P-6c2", "property": "band gap", "method": {"name": "HSE06, without phonons or spin–orbit coupling, but for the values that name the coupling", "program": "dft", "known_error": "In our tests on crystals other than halides to which it gave 4 to 6 eV, HSE06 missed 14 measured band gaps by 0.4 eV on average, nearly always too narrow, and 28 edges of absorption by as much, either way."}, "notes": ["The change that spin–orbit coupling makes to the gap is from HSE06 made self-consistent with it.", "The remaining notes are on the crystal's structure and ground state.", "Nearly all the compounds of Ra from which the hull is built are copies of like elements' compounds, so a missing competing phase is likelier than usual."], "values": {"band_gap_eV": 4.68, "gap_type": "indirect", "valence_top_at": "K", "conduction_bottom_at": "Γ", "least_direct_gap_eV": 5.03, "least_direct_gap_at": "Γ", "band_gap_with_spin_orbit_eV": 4.61, "least_direct_gap_with_spin_orbit_eV": 4.96}, "structure": {"cell": {"a": 5.125, "c": 12.038}, "sites": [["Ra", "2b", 0, 0, 0.25], ["Ge", "2c", "1/3", "2/3", 0], ["Te", "2e", "2/3", "1/3", 0], ["O", "12l", 0.0038, 0.3912, 0.0905]], "relaxed_in": "r²SCAN", "starting_structure": "a guess, made by putting other elements into another crystal's structure, with its cell estimated from like compounds, by learned potentials and a fit to DFT's volumes"}, "ground_state": {"method": "r²SCAN", "program": "dft", "energy_above_hull_meV_per_atom": 0, "band_gap_eV": 3.63, "band_gap_with_spin_orbit_eV": 3.58, "magnetic_order": "none"}, "run_times": {"this_property": ["HSE06 single point with band energies, 2 runs (18 atoms, 32 k-points): 27 s (bands at 1 k-point) and 39 s (bands at 3 k-points) on 32 vCPUs (Intel Xeon).", "HSE06+SOC single point with band energies (18 atoms, 32 k-points, bands at 1 k-point): 10 min on 32 vCPUs (Intel Xeon).", "Together these used 5.9 vCPU-hours."]}}